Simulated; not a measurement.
{"formula": "TbBe3P3", "space_group": "R-3", "property": "effective masses", "method": {"name": "r²SCAN without spin–orbit coupling or phonons, as the bare bands' conductivity masses, averaged over each edge's carriers at 300 K", "program": "Our DFT code and BoltzTraP2 26.3.1", "known_error": "We have no test with 4f electrons in the core, and in our tests against HSE06 with spin–orbit coupling, r²SCAN's mean masses were 8% off for the electrons of 12 semiconductors and 13% off for the holes of nine, which were mostly too light."}, "notes": ["A carrier's mass is the harmonic mean over directions.", "The distance to the next band is the least at one k-point, among the states within 0.1 eV of the edge.", "Real 4f levels, which are left out, can lie within the gap, and then take the place of a band edge.", "Spin–orbit coupling splits a degenerate valence top, and can make the holes' density-of-states mass lighter.", "Coordinates of k are in the reciprocal axes of the conventional cell.", "The remaining notes are on the crystal's structure and ground state.", "Tb is calculated as trivalent, with its 4f electrons held in the core, so their moment and levels are left out. Its PAW file is pslibrary's, regenerated with an added f projector that was set by agreement with VASP."], "caution": "The crystal's structure or ground state is in some doubt; see the notes after the results.", "values": {"electron_mass_mₑ": 0.43, "electron_masses_by_direction_mₑ": {"in the ab plane": 0.34, "along c": 0.9}, "electron_density_of_states_mass_mₑ": 1.5, "effective_density_of_conduction_states_at_300_K_per_cm3": 4.8e+19, "conduction_bottom_at": "zone-boundary point k = (0.5, 0, 0.5)", "distance_to_the_next_conduction_band_eV": 0.46, "hole_mass_mₑ": 0.34, "hole_masses_by_direction_mₑ": {"in the ab plane": 0.29, "along c": 0.52}, "hole_density_of_states_mass_mₑ": 0.6, "effective_density_of_valence_states_at_300_K_per_cm3": 1.2e+19, "valence_top_at": "Γ", "distance_to_the_next_valence_band_eV": 0.0}, "structure": {"cell": {"a": 6.399, "c": 19.365}, "sites": [["Tb", "6c", 0, 0, 0.1663], ["Be", "18f", -0.0007, 0.3308, 0.9583], ["P", "18f", 0.0007, 0.3312, 0.4072]], "relaxed_in": "r²SCAN", "starting_structure": "a guess, made by putting other elements into another crystal's structure, and relaxing or resizing it with learned potentials"}, "ground_state": {"method": "r²SCAN", "program": "our DFT code", "energy_above_hull_meV_per_atom": 0, "magnetic_order_without_4f_moments": "none"}, "notes_on_the_results": {"notes": ["Two bands meet at the valence top, to within 5 meV.", "The remaining notes are on the crystal's structure and ground state.", "Learned potentials relaxed some other structures of this formula and put them higher, and DFT didn't calculate them, so one may still be lower.", "In r²SCAN, a gap as narrow as this crystal's is often half the real one, or less."]}, "run_times": {"this_property": ["Our DFT code, r²SCAN single point with band energies (14 atoms, 100 k-points, bands at 43 k-points): 19 s on 4 vCPUs (Intel Xeon).", "Our DFT code, r²SCAN single point with band energies, 5 runs (14 atoms, 100 k-points): from 5 s (bands at 266 k-points) to 14 s (bands at 320 k-points) on 16 vCPUs, summing to 53 s.", "BoltzTraP2, band interpolation and Boltzmann transport (14 atoms, 5 bands, 807 irreducible k-points): 27 s on 4 vCPUs (AMD EPYC).", "Together these used 17 vCPU-minutes."]}}